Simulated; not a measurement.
{"material": "amorphous Sb₂₂S₅₃.₈Se₂₄.₂", "family": "chalcogenide glasses", "design": {"Ge": 0, "As": 0, "Sb": 22, "Si": 0, "Ga": 0, "chalcogens": {"S": 69, "Se": 31}}, "nominal_atomic_percent": {"Sb": 22, "S": 53.82, "Se": 24.18}, "method": "One small cell of this glass. Two learned potentials were used, both NEPs fitted to r²SCAN-D3. The second is the first, fitted further with 1,739 structures of Sb with S, Se or Te. The second quenched this cell from the melt, at the density of its own larger glasses. The first's quench, which is also among the runs, only gave the glass's own record its density. r²SCAN-D3 in the DFT code relaxed the atoms without spin, with the volume held, and HSE06 was run on the result. A gap lies between a cell's highest filled and lowest empty levels at Γ. The gap without tail states leaves about four orbitals per hundred atoms out of each band. The formation energy is from the elements' crystals, with no correction. The quench is many orders of magnitude faster than any real melt's, and the glass has no hydrogen or pores, so a deposited film may be denser or lighter. This composition may crystallise or unmix when it is really melted. The potentials' structures are approximate, which can leave the gaps a little too narrow, and the second's haven't been compared with measurements. No glass with Sb and without Ge was compared with measurements.", "check_against_measurements": "None of these values has been checked against measurements.", "atoms_in_the_cell": {"S": 44, "Sb": 18, "Se": 19}, "shows_crystalline_order": false, "formation_energy_ev_per_atom": -0.067, "r2scan_gap_ev": null, "r2scan_gap_without_tail_states_ev": 1.728, "hse06_gap_ev": null, "hse06_gap_without_tail_states_ev": 2.265, "relaxation": {"converged": true, "largest_force_left_ev_per_angstrom": 0.048}, "structure_from_the_learned_potential": {"cubic_cell_side_angstrom": 13.255, "positions_angstrom": {"S": [[7.247, 6.145, 12.473], [1.883, 3.882, 0.839], [2.227, 0.84, 8.602], [12.993, 4.216, 8.548], [5.608, 6.838, 7.494], [5.231, 7.796, 10.568], [0.414, 3.129, 10.148], [1.957, 7.892, 1.188], [4.723, 6.233, 4.091], [11.508, 3.103, 5.266], [7.744, 2.836, 10.976], [13.128, 7.583, 5.579], [11.169, 7.911, 8.987], [7.866, 2.572, 7.329], [2.063, 10.798, 10.873], [7.424, 12.831, 5.569], [1.782, 11.524, 4.222], [4.286, 7.768, 8.758], [3.626, 0.782, 10.122], [3.806, 2.708, 4.586], [12.27, 13.072, 6.124], [1.329, 5.442, 8.021], [10.986, 0.805, 11.807], [9.992, 5.937, 1.761], [8.543, 5.803, 8.975], [2.162, 10.673, 7.408], [9.664, 10.628, 11.346], [2.797, 4.245, 7.399], [3.525, 12.578, 3.94], [1.076, 0.579, 12.868], [0.365, 1.37, 3.144], [11.191, 8.149, 5.287], [3.947, 3.969, 11.169], [10.644, 4.972, 11.727], [2.327, 3.853, 5.313], [9.915, 12.749, 8.536], [12.597, 10.636, 13.188], [2.195, 9.991, 5.505], [6.32, 10.734, 3.072], [0.428, 1.183, 9.444], [6.924, 8.938, 10.317], [11.219, 11.679, 5.116], [0.542, 6.711, 3.849], [0.368, 8.18, 2.385]], "Sb": [[5.531, 8.179, 5.359], [2.274, 1.56, 1.552], [8.794, 12.969, 11.511], [8.887, 7.354, 10.96], [4.134, 4.72, 0.211], [11.144, 0.102, 0.931], [7.163, 10.38, 0.77], [4.303, 11.649, 10.361], [6.829, 6.125, 2.795], [8.827, 4.38, 0.051], [7.594, 11.896, 7.852], [1.708, 11.478, 13.23], [12.447, 3.507, 2.959], [12.032, 11.151, 10.847], [6.132, 4.591, 10.071], [9.742, 3.725, 9.756], [8.07, 4.794, 6.062], [11.01, 9.89, 7.096]], "Se": [[10.709, 5.003, 6.015], [3.651, 9.133, 2.094], [9.329, 9.317, 1.997], [4.322, 11.156, 7.738], [5.608, 1.095, 12.616], [12.803, 8.677, 10.215], [5.787, 2.969, 7.949], [8.172, 11.276, 4.168], [10.433, 7.768, 0.629], [10.345, 2.374, 1.95], [8.514, 12.943, 0.913], [7.649, 3.819, 3.707], [8.008, 7.563, 4.659], [8.46, 9.548, 7.265], [3.716, 0.718, 5.659], [10.696, 1.013, 7.106], [5.617, 2.685, 1.127], [5.256, 8.379, 0.577], [4.881, 12.357, 0.298]]}}, "structure_relaxed_by_dft": {"cubic_cell_side_angstrom": 13.255, "positions_angstrom": {"S": [[6.92, 5.9, 12.224], [1.908, 3.807, 0.884], [2.163, 0.724, 8.411], [12.898, 3.942, 8.691], [4.789, 6.63, 9.259], [5.913, 8.992, 11.267], [0.387, 2.88, 10.294], [2.49, 8.236, 1.819], [4.387, 5.83, 3.916], [10.887, 2.711, 4.608], [7.755, 2.74, 10.834], [12.809, 7.459, 5.539], [10.882, 7.721, 8.941], [7.694, 2.657, 7.355], [2.241, 10.732, 10.974], [7.974, 0.201, 5.353], [1.83, 11.9, 4.57], [4.238, 7.542, 10.894], [3.861, 0.633, 9.57], [3.685, 2.75, 4.844], [12.524, 13.047, 6.426], [1.021, 5.373, 8.071], [11.064, 0.591, 11.455], [9.475, 5.998, 1.652], [8.251, 5.701, 8.871], [2.033, 10.195, 7.495], [9.689, 10.499, 11.317], [2.65, 4.492, 7.296], [3.741, 12.585, 4.219], [1.051, 0.48, 12.986], [0.473, 1.435, 3.262], [10.84, 8.114, 5.354], [3.991, 3.779, 11.262], [10.444, 5.082, 11.563], [1.93, 3.404, 5.586], [9.904, 12.829, 8.513], [12.729, 10.538, 13.056], [1.979, 10.043, 5.483], [6.732, 11.392, 3.004], [0.536, 0.934, 9.6], [6.989, 8.906, 9.588], [11.618, 11.826, 5.039], [0.105, 6.968, 3.67], [0.683, 8.668, 2.543]], "Sb": [[5.059, 7.818, 5.026], [2.341, 1.527, 1.621], [8.824, 12.843, 11.339], [8.994, 7.438, 10.579], [4.184, 4.618, 0.309], [11.538, 0.232, 0.619], [7.654, 10.64, 0.844], [4.45, 11.568, 10.289], [6.558, 5.771, 2.553], [8.675, 4.298, 13.145], [7.673, 12.227, 7.515], [1.879, 11.401, 0.059], [12.52, 3.535, 2.953], [12.078, 10.817, 10.742], [6.065, 4.6, 10.205], [9.618, 3.743, 9.59], [7.942, 4.684, 5.827], [10.998, 10.119, 6.79]], "Se": [[10.577, 4.54, 5.813], [4.291, 9.4, 2.793], [9.735, 9.529, 2.09], [4.242, 10.271, 7.994], [4.799, 1.185, 12.503], [12.364, 8.211, 10.508], [5.647, 3.238, 7.904], [8.695, 12.048, 3.897], [10.378, 7.817, 0.667], [11.428, 2.833, 0.716], [8.688, 13.218, 0.684], [7.576, 3.537, 3.598], [7.474, 7.589, 4.187], [8.401, 9.911, 6.706], [4.257, 0.791, 5.78], [10.916, 1.06, 7.227], [5.626, 2.546, 1.066], [5.542, 8.479, 1.077], [4.74, 12.296, 0.193]]}}, "notes_on_the_results": {"why_null": "Values of r2scan_gap_ev and hse06_gap_ev that aren't known to be sound are left out."}, "run_times": ["the first learned potential's quench at 0.5 K/ps in LAMMPS, 4 melts to a run, 4 runs (399 to 401 atoms): 4,946 to 6,105 s each on 4 vCPUs (AMD EPYC, Intel Xeon).", "the second learned potential's quench at 0.5 K/ps in LAMMPS, 16 melts to a run: 7,625 s on 16 vCPUs (AMD EPYC).", "the second learned potential's quench of small cells in LAMMPS, 6 cells to a run: 125 s on 8 vCPUs (AMD EPYC).", "r²SCAN-D3 relaxation of the atoms in the DFT code, 6 cells to a run: 301 s on 16 vCPUs (AMD EPYC).", "HSE06 single point, 6 cells to a run: 130 s on 16 vCPUs (AMD EPYC).", "r²SCAN-D3 single point, 6 cells to a run: 70 s on 16 vCPUs (Intel Xeon)."]}